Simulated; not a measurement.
{"kind": "a ferroelectric domain wall", "material": "Hf₀.₅Zr₀.₅O₂ (ordered, in planes that alternate along c)", "phase": "the polar orthorhombic phase (Pca2₁), with its long axis a, its polar and spacer layers of oxygen stacked along b, and its polar axis c. Its non-polar parent is taken as the cubic fluorite", "condition": "a bulk crystal strained across its polar axis, by +2% in both directions, with c relaxed, as in a film", "wall": "180° wall on (100), with the tetragonal pattern kept and the polar layers shifted by half a cell", "domains": "B is A under the operation (a,−b,−c) about a cation's site of the cubic fluorite. The tetragonal pattern is the oxygen columns' alternating shift along a.", "route": "As the wall moves, each oxygen stays within its own tetrahedron of cations.", "method": "Plane-wave PAW DFT at 0 K, with no applied field and no zero-point energy, in the DFT code, whose builds are named with the runs below. The main method is r²SCAN+rVV10, on whose forces the structures were relaxed. The periodic cell has 120 sites and two walls, and is 54 Å long. The learned potential PET-MAD proposed some starts and steps.", "no_result": "On relaxing in r²SCAN+rVV10, the domains didn't keep their structure. The wall or the domains' own phase may be unstable, or the wall too thick for this cell.", "run_times": ["r²SCAN+rVV10 relaxation of the unit cell, with starts or steps proposed by the learned potential PET-MAD, and its Berry phases, 2 runs (12 atoms): 55 to 82 s each on 8 vCPUs (AMD EPYC).", "r²SCAN+rVV10 relaxations and elastic bands of a clean wall in the DFT code, with starts or steps proposed by the learned potential PET-MAD and a rough term for long-range fields (120 atoms): 622 s on 16 vCPUs (AMD EPYC).", "r²SCAN relaxation of the unit cell, with starts or steps proposed by the learned potential PET-MAD, and its Berry phases, 2 runs (12 atoms): 61 to 93 s each on 8 vCPUs (AMD EPYC).", "r²SCAN relaxations and elastic bands of a clean wall in the DFT code, with starts or steps proposed by the learned potential PET-MAD and a rough term for long-range fields (120 atoms): 555 s on 16 vCPUs (AMD EPYC).", "PBEsol relaxation of the unit cell, with starts or steps proposed by the learned potential PET-MAD, and its Berry phases, 2 runs (12 atoms): 62 to 85 s each on 8 vCPUs (AMD EPYC, Intel Xeon).", "PBEsol relaxations and elastic bands of a clean wall in the DFT code, with starts or steps proposed by the learned potential PET-MAD and a rough term for long-range fields (120 atoms): 583 s on 16 vCPUs (AMD EPYC)."]}